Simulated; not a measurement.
{"property": "local vibrational modes of a defect", "host": "silicon", "formula": "Si", "defect": "Sn on a site of Si paired with an interstitial Li", "symbol": "Sn_Si–Li_i", "charge": "+1", "space_group_of_the_host": "Fd-3m", "series": ["Local modes of an interstitial Li paired with another defect, in silicon", "Local modes of Sn_Si–Li_i in silicon, by charge", "Local modes of Sn_Si–Li_i(+1) across hosts"], "method": "Every value is calculated by DFT, and not measured, in the plane-wave PAW program VASP 6.6.1, and is in the meta-GGA r²SCAN unless it's under another method's name. The cell has 216 sites, on the lattice of r²SCAN in our DFT code, with one mean-value k-point, a cutoff of 500 eV and the PAW files Li_sv_GW, Si and Sn_d. Its charge has a uniform background, and its forces no correction for that. Each run began with a rough one in PBEsol, from neutral atoms, whose mismatch in charge can set off a BRMIX warning there. The form and spin that it starts from were the lowest at this charge in HSE06, in a search of many sites, shapes and spins in our DFT code, on an earlier build, in which this charge is stable for some Fermi levels. That leaves out states whose carrier spreads into the host's bands. Such a search misses a lower form in about 4% of cases. r²SCAN relaxed that start, and moved the light atom (Li#1) by ±0.02 Å along three axes. The other force constants began as the perfect supercell's in r²SCAN, with guessed springs for new bonds. Those that a local mode needs were then calculated, by further moves along it, until at least 95% of it lay along calculated moves. That analysis is by our own code. To compare methods, r²SCAN, the screened hybrid HSE06 and the GGAs PBEsol and RPBE were each set to relax the defect in a cell of 64 sites with one k-point, and to move one light atom there along its stiffest axis. All keep that one lattice. Each method's own would change its values. There is no dispersion term, spin–orbit coupling, temperature or zero-point expansion of the lattice.", "lab_check": "For modes of heavier atoms, r²SCAN passed a check against 45 measured lines in semiconductors, with none in an oxide. It found no mode for one. Its harmonic values of the rest were 2.0% off on average and 9% at worst, and its changes between defects in one host were 8% off, with the right sign in 269 of the 270 that were over 3%. HSE06 was about 2% off, and PBEsol and RPBE 3 to 4% too low. Over both H and heavier atoms, 45 isotope shifts were 4.6% off. Most of the measured lines were read in abstracts, reviews and tables, and no mode in a gap of the host's bands was among them.", "known_error": "In four defects in silicon, a 2×2×2 k-mesh changed the local modes in this cell by at most 1.3%. But it changed the two of H beside Pt by 6% and 25%, and H beside Ag didn't converge on it, so a defect with a deep level and a soft bond can be much further off. Harder PAW files at 950 eV changed 115 defects' modes by 0.5% on average and 7% at most. Moving every atom changed three defects' by at most 0.2%. A mode near a band's edge can count as local in one cell and not in another, and one can be missed if it's weakly localised, above all in a gap, or if it lies mostly on a displaced neighbour. Under 1,000 cm⁻¹ HSE06's values, which come from its forces, are now and then rough. ", "definitions": "A local mode here lies outside the perfect crystal's phonon bands (over 1% above their top, or in a gap and 2.5% clear of them), and has at least 30% of its kinetic energy on the light atoms and their neighbours. The defect's other atoms may have modes of their own, which are given apart, and only where they were calculated and lie over 2% above the bands. The point group is that of the atoms within about 3 Å of the defect, to 0.05 Å. Modes that it makes degenerate are given as one, at their mean, since the cell's shape and its k-points can split them, and can lower the point group too. Wavenumbers are harmonic unless they're called anharmonic, and are for each element's commonest isotope. Whether a mode shows in infrared absorption or Raman scattering isn't calculated. A light atom's force constants and own wavenumbers are with every other atom held, along its three principal axes, and aren't lines of a spectrum. Its quartiles are those of the wavenumbers among which its kinetic energy along that axis is shared once all atoms move. Inside the host's bands these are rough, since they rest mostly on the perfect crystal's force constants, and are no sharp lines. A small v is a vacancy.", "structure_in_r²SCAN": {"shape": "One Li lies between the sites, with 9 Si at 2.45 to 2.77 Å and 1 Sn at 2.79 Å. One Sn lies on a 4-fold site of Si, with 4 Si at 2.53 to 2.58 Å and 1 Li at 2.79 Å. Those two atoms are 2.79 Å apart.", "point_group": "C2v", "atoms_Å": {"Li#1": "0.000 0.000 0.000", "Si#2": "1.423 -1.409 1.408", "Si#3": "1.425 1.409 -1.410", "Si#4": "-1.296 -1.492 -1.491", "Si#5": "-1.296 1.492 1.493", "Si#6": "2.755 -0.001 -0.001", "Si#7": "0.037 2.768 -0.003", "Si#8": "0.039 0.000 -2.769", "Si#9": "0.037 -0.002 2.770", "Si#10": "0.038 -2.771 0.000", "Sn#11": "-2.785 -0.002 0.003"}, "largest_force_left_eV/Å": 0.005}, "electrons_in_r²SCAN": {"net_spin_μB": 0, "least_gap_within_one_spin_at_the_k_point_eV": 1.09, "energies_of_other_net_spins_above_it_unrelaxed_with_64_sites_and_one_k_point_eV": {"2 μB": 1.26}}, "top_of_the_host's_phonon_bands_in_r²SCAN": "519 cm⁻¹, from the force constants of a perfect cell of 216 sites.", "local_modes": "In r²SCAN none was found about Li#1, whose motion is shared among the host's own modes, or only weakly localised.", "light_atoms_in_r²SCAN": [{"atom": "Li#1", "neighbours_Å": {"Si#2": 2.448, "Si#3": 2.45, "Si#4": 2.476, "Si#5": 2.476, "Si#6": 2.755, "Si#7": 2.768, "Si#8": 2.769, "Si#9": 2.77, "Si#10": 2.771, "Sn#11": 2.785}, "principal_axes": [{"axis": "-1.00 0.04 -0.04", "force_constant_eV/Å²": 4.29, "own_wavenumber_cm⁻¹": 408, "quartiles_cm⁻¹": [360, 400, 430]}, {"axis": "0.05 0.72 -0.69", "force_constant_eV/Å²": 3.89, "own_wavenumber_cm⁻¹": 388, "quartiles_cm⁻¹": [320, 360, 430]}, {"axis": "0.00 0.69 0.73", "force_constant_eV/Å²": 3.68, "own_wavenumber_cm⁻¹": 378, "quartiles_cm⁻¹": [320, 360, 420]}]}], "own_wavenumber_of_Li#1_along_its_stiffest_axis": {"by_method_with_64_sites_and_one_k_point_cm⁻¹": {"r²SCAN": 407, "HSE06": 402, "PBEsol": 398, "RPBE": 406}, "methods'_range_as_%_of_their_mean": 2.3}, "bonds_by_method_with_64_sites_and_one_k_point_Å": {"mean from Li#1 to Si#2, Si#3, Si#4 and Si#5": {"r²SCAN": 2.458, "HSE06": 2.456, "PBEsol": 2.461, "RPBE": 2.461}}, "host_crystal": {"primitive_cell_Å": ["0.0000 2.7221 -2.7221", "-2.7221 -2.7221 0.0000", "0.0000 2.7221 2.7221"], "supercell_matrices": {"216 sites": [[-3, -6, -3], [-3, 0, 3], [-3, 0, -3]], "64 sites": [[-2, -4, -2], [-2, 0, 2], [-2, 0, -2]]}}, "run_times": ["r²SCAN relaxation, force constants and local modes, in VASP, in the main cell (217 atoms): 5,201 s on 32 vCPUs (Intel Xeon).", "r²SCAN relaxation and displacements, in VASP, in the small cell (65 atoms): 186 s on 16 vCPUs (AMD EPYC).", "HSE06 relaxation and displacements, in VASP, in the small cell (65 atoms): 959 s on 16 vCPUs (Intel Xeon).", "PBEsol relaxation and displacements, in VASP, in the small cell (65 atoms): 89 s on 16 vCPUs (AMD EPYC).", "RPBE relaxation and displacements, in VASP, in the small cell (65 atoms): 49 s on 16 vCPUs (Intel Xeon).", "r²SCAN single point at another spin, in VASP, in the small cell (65 atoms): 56 s on 16 vCPUs (AMD EPYC)."]}